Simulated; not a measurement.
{"property": "local vibrational modes of a defect", "host": "monoclinic HfO₂", "formula": "HfO2", "defect": "Ta on a site of Hf paired with an interstitial N", "symbol": "Ta_Hf–N_i", "charge": "0", "space_group_of_the_host": "P2_1/c", "series": ["Local modes of an interstitial N paired with another defect, in monoclinic HfO₂", "Local modes of Ta_Hf–N_i in monoclinic HfO₂, by charge", "Local modes of Ta_Hf–N_i(0) across hosts"], "method": "Every value is calculated by DFT, and not measured, in the plane-wave PAW program VASP 6.6.1, and is in the meta-GGA r²SCAN unless it's under another method's name. The cell has 96 sites, on the lattice of r²SCAN in our DFT code, with one mean-value k-point, a cutoff of 500 eV and the PAW files Hf_sv_GW, N_GW_new, O_GW_new and Ta_sv_GW. Each run began with a rough one in PBEsol. The form and spin that it starts from were the lowest at this charge in HSE06, in a search of many sites, shapes and spins in our DFT code, on an earlier build, in which this charge is stable for some Fermi levels. That leaves out states whose carrier spreads into the host's bands. Such a search misses a lower form in about 4% of cases. r²SCAN relaxed that start, and moved the light atom (N#1) by ±0.02 Å along three axes. The other force constants began as the perfect supercell's in r²SCAN, with guessed springs for new bonds. Those that a local mode needs were then calculated, by further moves along it, until at least 95% of it lay along calculated moves. That analysis is by our own code. To compare methods, the screened hybrid HSE06 and the GGAs PBEsol and RPBE were each set to relax the defect in that cell, and to move it there along the highest of those modes, up to three (only the highest of a degenerate set), allowing for a small change in their shape. All keep that one lattice. Each method's own would change its values. There is no dispersion term, spin–orbit coupling, temperature or zero-point expansion of the lattice.", "lab_check": "For modes of heavier atoms, r²SCAN passed a check against 45 measured lines in semiconductors, with none in an oxide. It found no mode for one. Its harmonic values of the rest were 2.0% off on average and 9% at worst, and its changes between defects in one host were 8% off, with the right sign in 269 of the 270 that were over 3%. HSE06 was about 2% off, and PBEsol and RPBE 3 to 4% too low. Over both H and heavier atoms, 45 isotope shifts were 4.6% off. Most of the measured lines were read in abstracts, reviews and tables, and no mode in a gap of the host's bands was among them.", "known_error": "In 95 defects in oxides, nitrides and other crystals with wide gaps, a cell of about twice this size changed local modes by 0.5% on average and 2.6% at most, but for one that relaxed otherwise. A 2×2×2 k-mesh changed those of about 120 defects by 0.2% on average and 3% at most. Harder PAW files at 950 eV changed 115 defects' modes by 0.5% on average and 7% at most. Moving every atom changed three defects' by at most 0.2%. A mode near a band's edge can count as local in one cell and not in another, and one can be missed if it's weakly localised, above all in a gap, or if it lies mostly on a displaced neighbour. Under 1,000 cm⁻¹ HSE06's values, which come from its forces, are now and then rough. ", "definitions": "A local mode here lies outside the perfect crystal's phonon bands (over 1% above their top, or in a gap and 2.5% clear of them), and has at least 30% of its kinetic energy on the light atoms and their neighbours. The defect's other atoms may have modes of their own, which are given apart, and only where they were calculated and lie over 2% above the bands. The point group is that of the atoms within about 3 Å of the defect, to 0.05 Å. Modes that it makes degenerate are given as one, at their mean, since the cell's shape and its k-points can split them, and can lower the point group too. Wavenumbers are harmonic unless they're called anharmonic, and are for each element's commonest isotope. Whether a mode shows in infrared absorption or Raman scattering isn't calculated. A light atom's force constants and own wavenumbers are with every other atom held, along its three principal axes, and aren't lines of a spectrum. Its quartiles are those of the wavenumbers among which its kinetic energy along that axis is shared once all atoms move. Inside the host's bands these are rough, since they rest mostly on the perfect crystal's force constants, and are no sharp lines. A small v is a vacancy.", "structure_in_r²SCAN": {"shape": "One O lies between the sites, with 1 N at 1.49 Å, 1 Ta at 2.01 Å, 2 Hf at 2.18 to 2.66 Å and 6 O at 2.31 to 2.81 Å. One N lies on a 3-fold site of O, with 1 O at 1.49 Å, 1 Ta at 2.04 Å and 2 Hf at 2.16 to 2.21 Å. One Ta lies on a 7-fold site of Hf, with 7 O at 1.99 to 2.29 Å and 1 N at 2.04 Å.", "point_group": "C1", "atoms_Å": {"N#1": "0.000 0.000 0.000", "O#2": "-0.156 -1.144 0.935", "Ta#3": "1.098 -1.622 -0.564", "Hf#4": "-1.874 1.073 -0.141", "Hf#5": "0.639 0.553 2.042"}, "largest_force_left_eV/Å": 0.002}, "electrons_in_r²SCAN": {"net_spin_μB": 0, "least_gap_within_one_spin_at_the_k_point_eV": 3.32, "energies_of_other_net_spins_above_it_unrelaxed_eV": {"2 μB": 3.39}}, "top_of_the_host's_phonon_bands_in_r²SCAN": "820 cm⁻¹, from the force constants of a perfect cell of 144 sites. Those lack the long-range field of the longest longitudinal optical waves, which may lie higher, or in a gap. Without that field a gap among the optical bands can also close, and a mode in it then isn't listed.", "local_modes": [{"r²SCAN_wavenumber_cm⁻¹": 921, "degeneracy": 1, "lies": "12% above the host's phonon bands", "motion": "It mainly stretches O#2–N#1.", "shares_of_its_kinetic_energy": {"N#1": 0.57, "O#2": 0.38}, "moves_for_a_longest_of_1": {"N#1": "-0.33 0.83 -0.44", "O#2": "-0.16 -0.47 0.58"}, "changes_of_bonds_with_those_moves": {"N#1–O#2": 1.63, "N#1–Ta#3": 0.75, "N#1–Hf#4": -0.74, "N#1–Hf#5": 0.3}, "isotopes_in_r²SCAN": [{"change": "¹⁵N in place of ¹⁴N at N#1", "wavenumber_cm⁻¹": 904, "shift_cm⁻¹": -17.4}, {"change": "¹⁸O in place of ¹⁶O at O#2", "wavenumber_cm⁻¹": 903, "shift_cm⁻¹": -18.6}], "by_method_cm⁻¹": {"r²SCAN": 921, "HSE06": 981, "PBEsol": 926, "RPBE": 890}, "methods'_range_as_%_of_their_mean": 9.8}], "light_atoms_in_r²SCAN": [{"atom": "N#1", "neighbours_Å": {"O#2": 1.486, "Ta#3": 2.038, "Hf#4": 2.164, "Hf#5": 2.21}, "principal_axes": [{"axis": "-0.58 0.77 -0.26", "force_constant_eV/Å²": 32.5, "own_wavenumber_cm⁻¹": 795, "quartiles_cm⁻¹": [710, 920, 920]}, {"axis": "-0.42 -0.01 0.91", "force_constant_eV/Å²": 17.1, "own_wavenumber_cm⁻¹": 577, "quartiles_cm⁻¹": [410, 510, 740]}, {"axis": "0.70 0.64 0.33", "force_constant_eV/Å²": 9.97, "own_wavenumber_cm⁻¹": 440, "quartiles_cm⁻¹": [280, 420, 490]}]}], "bonds_by_method_Å": {"N#1–O#2": {"r²SCAN": 1.486, "HSE06": 1.459, "PBEsol": 1.472, "RPBE": 1.5}}, "host_crystal": {"primitive_cell_Å": ["5.1136 0.0000 -0.0068", "0.0000 5.1816 0.0000", "-0.8647 0.0000 5.2237"], "supercell_matrices": {"96 sites": [[0, 0, -2], [2, 0, 1], [-1, -2, 0]]}}, "run_times": ["r²SCAN relaxation, force constants and local modes, in VASP, in the small cell (97 atoms): 2,004 s on 16 vCPUs (AMD EPYC).", "HSE06 relaxation and displacements, in VASP, in the small cell (97 atoms): 3,612 s on 32 vCPUs (AMD EPYC).", "PBEsol relaxation and displacements, in VASP, in the small cell (97 atoms): 587 s on 16 vCPUs (Intel Xeon).", "RPBE relaxation and displacements, in VASP, in the small cell (97 atoms): 871 s on 16 vCPUs (Intel Xeon).", "r²SCAN single point at another spin, in VASP, in the small cell (97 atoms): 190 s on 32 vCPUs (AMD EPYC)."]}